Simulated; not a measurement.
{"formula": "Rb3LiPtO4", "space_group": "C2/c", "property": "effective masses", "method": {"name": "r²SCAN without spin–orbit coupling or phonons, as the bare bands' conductivity masses, averaged over each edge's carriers at 300 K", "program": "The DFT code and BoltzTraP2 26.3.1"}, "notes": ["A carrier's mass is the harmonic mean over directions.", "The distance to the next band is the least at one k-point, among the states within 0.1 eV of the edge.", "Spin–orbit coupling on its heavy atoms can change the masses markedly.", "The moments are held in their order, which a real crystal may have lost at 300 K. Another order, even of nearly the same energy, can halve or double a heavy mass.", "Values are capped at 50 mₑ. A heavier mass is only rough, and the interpolation's noise can make it far too light.", "Coordinates of k are in the reciprocal axes of the conventional cell.", "The remaining notes are on the crystal's structure and ground state.", "The magnetic orders were compared without spin–orbit coupling, which is strong on Pt, and can change which is lowest.", "r²SCAN can choose the wrong magnetic order, or give one to a crystal that really has none."], "caution": "Some of these results are doubtful; see the notes after them.", "structure": {"cell": {"a": 10.89, "b": 10.127, "c": 6.081, "beta": 105.13}, "sites": [["Rb", "4e", 0, 0.0921, 0.25], ["Rb", "8f", 0.1607, 0.4089, 0.4838], ["Li", "4e", 0, 0.7738, 0.25], ["Pt", "4c", 0.25, 0.25, 0], ["O", "8f", 0.0931, 0.3223, 0.0202], ["O", "8f", 0.1544, 0.1406, 0.7394]], "relaxed_in": "r²SCAN", "starting_structure": "a guess, made by putting other elements into another crystal's structure, and relaxing or resizing it with learned potentials"}, "values": {"electron_mass_mₑ": "over 50", "electron_masses_by_direction_mₑ": {"at 3° from a": 44, "along b": 49, "at 3° from the normal to the ab plane": "over 50"}, "electron_density_of_states_mass_mₑ": 24, "effective_density_of_conduction_states_at_300_K_per_cm3": 3e+21, "conduction_bottom_at": "zone-boundary point k = (0, 0, 0.5)", "distance_to_the_next_conduction_band_of_its_spin_eV": 0.11, "hole_mass_mₑ": 13, "hole_masses_by_direction_mₑ": {"at 25° from [101]": 6.6, "along b": 13, "at 7° from [10−1]": "over 50"}, "hole_density_of_states_mass_mₑ": 16, "effective_density_of_valence_states_at_300_K_per_cm3": 1.7e+21, "valence_top_at": "zone-boundary point k = (0.5, 0.5, 0)", "distance_to_the_next_valence_band_of_its_spin_eV": 0.12}, "ground_state": {"method": "r²SCAN", "program": "dft", "energy_above_hull_meV_per_atom": 0, "magnetic_order": "antiferromagnetic", "kind_of_order_is_decided_in_this_method": false}, "notes_on_the_results": {"notes": ["The conduction band comes within 0.02 eV of its bottom at a point near k = (0.29, 0.17, −0.21) too.", "Electrons, whose edge lies at the zone-boundary point k = (0, 0, 0.5): 43.7 mₑ at 3° from a, 49.3 along b and 180 at 3° from the normal to the ab plane, with a harmonic mean of 62. Their band comes within 0.02 eV of that edge at a point near k = (0.29, 0.17, −0.21), where the gap counts as direct. Their density-of-states mass, with all bands and valleys, is 24.5 mₑ. At the edge's own wavevector, the next band of its spin lies 0.15 eV higher. Among the states within 0.1 eV of the edge, that vertical distance falls to about 0.11 eV.", "The valence band comes within 0.02 eV of its top at a point near k = (0.29, 0.17, −0.21) too.", "Holes, whose edge lies at the zone-boundary point k = (0.5, 0.5, 0): 6.56 mₑ at 25° from [101], 12.8 along b and 180 at 7° from [10−1], with a harmonic mean of 12.7. Their band comes within 0.02 eV of that edge at a point near k = (0.29, 0.17, −0.21), where the gap counts as direct. Their density-of-states mass, with all bands and valleys, is 16.3 mₑ. At the edge's own wavevector, the next band of its spin lies 0.31 eV lower. Among the states within 0.1 eV of the edge, that vertical distance falls to about 0.12 eV.", "HSE06 puts the conduction bottom at Γ, so the electrons' masses may differ from these.", "HSE06 puts the valence top at Γ, so the holes' masses may differ from these.", "The gap of these bands, 0.32 eV, is well under HSE06's, 1.53, but HSE06 can overstate the gaps of such compounds, so either may be the nearer.", "The real crystal may be a metal, without these band edges.", "The remaining notes are on the crystal's structure and ground state.", "The magnetic order is undecided, since the lowest states are too close to rank with confidence.", "The gap depends on the order: in r²SCAN and on the same k-points, another state, with a net moment of 2.0 μB per formula unit, has a gap that is 0.16 eV narrower.", "Without a U, the gap in r²SCAN of a compound with moments on an open d shell can be several times too narrow."], "on_the_method": {"known_error": "We have no test on magnets or on bands as narrow as its electrons' and holes', whose masses depend strongly on the functional, and whose real carriers often hop as small polarons."}}, "run_times": {"this_property": ["r²SCAN single point with band energies, 5 runs (18 atoms, 120 k-points, spin-polarised): from 24 s (bands at 2 k-points) to 93 s (bands at 320 k-points) on 16 vCPUs, summing to 4.5 min.", "BoltzTraP2, band interpolation and Boltzmann transport (18 atoms, 8 bands, 362 irreducible k-points): 3 s on 4 vCPUs (AMD EPYC).", "Together these used 73 vCPU-minutes."]}}